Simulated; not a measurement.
{"material": "amorphous Si₈₄Ti₁₀Sc₆ oxynitride with 10% N", "family": "silicate, aluminate and oxynitride glasses", "design": {"Al": 0, "Mg": 0, "Sr": 0, "La": 0, "Y": 0, "Sc": 6, "Ta": 0, "Ti": 10, "nitrogen": 10}, "nominal_atomic_percent": {"Si": 29.2, "Ti": 3.48, "Sc": 2.09, "O": 58.71, "N": 6.52}, "method": "One small cell of this glass, which a learned potential quenched from the melt. r²SCAN in the DFT code relaxed the atoms without spin, in a cell whose volume the potential had set, and HSE06 was run on the result. A gap lies between a cell's highest filled and lowest empty levels at Γ, so tail and defect states count. The formation energy is from the elements' crystals and O₂ and N₂ molecules, with no correction. The quench is many orders of magnitude faster than any real melt's, and the glass has no hydrogen or pores, so a deposited film may be denser or lighter. This composition may crystallise, unmix or lose nitrogen when it is really melted.", "check_against_measurements": "None of these values has been checked against measurements.", "atoms_in_the_cell": {"N": 5, "O": 46, "Sc": 1, "Si": 23, "Ti": 3}, "shows_crystalline_order": false, "formation_energy_ev_per_atom": -2.752, "r2scan_gap_ev": 3.084, "hse06_gap_ev": 4.308, "relaxation": {"converged": true, "steps": 5, "energy_change_ev": -0.107, "largest_force_left_ev_per_angstrom": 0.044}, "structure_from_the_learned_potential": {"cubic_cell_side_angstrom": 10.403, "positions_angstrom": {"N": [[8.389, 1.9, 0.55], [1.149, 8.152, 0.761], [6.176, 3.207, 9.757], [9.876, 2.508, 5.589], [3.528, 3.591, 0.445]], "O": [[9.273, 10.131, 5.382], [3.351, 0.887, 6.714], [4.302, 7.189, 8.586], [4.095, 1.733, 2.27], [10.333, 8.723, 8.658], [9.454, 6.366, 7.859], [1.913, 6.533, 7.844], [3.165, 5.888, 4.698], [0.738, 5.614, 10.279], [3.107, 8.462, 6.464], [5.208, 4.189, 4.586], [0.807, 6.996, 4.463], [1.928, 5.97, 2.305], [0.115, 3.351, 1.308], [9.119, 7.155, 10.294], [2.788, 8.155, 3.152], [9.453, 5.111, 4.5], [3.153, 3.841, 3.099], [0.137, 1.033, 7.368], [3.063, 3.405, 5.797], [5.665, 4.072, 1.906], [5.94, 5.966, 10.372], [8.178, 9.557, 0.325], [9.33, 10.086, 2.768], [6.921, 0.597, 9.009], [5.696, 10.301, 2.022], [3.848, 7.332, 0.809], [9.792, 6.425, 2.225], [8.49, 2.595, 8.259], [5.77, 8.704, 10.08], [3.746, 2.922, 8.315], [4.458, 10.172, 4.392], [5.459, 2.396, 6.441], [8.708, 3.019, 3.079], [0.414, 3.747, 7.916], [6.206, 1.737, 4.01], [7.042, 9.655, 4.125], [1.366, 0.292, 4.998], [2.421, 9.012, 8.946], [4.512, 1.128, 10.177], [0.491, 0.21, 10.402], [8.025, 4.51, 0.907], [7.719, 8.456, 8.402], [7.547, 3.612, 5.368], [3.167, 9.841, 1.239], [8.774, 7.787, 4.189]], "Sc": [[1.761, 4.343, 1.225]], "Si": [[4.997, 7.267, 10.058], [4.483, 2.721, 9.732], [0.032, 6.838, 0.796], [3.875, 2.392, 6.817], [7.084, 9.469, 9.537], [4.226, 3.314, 1.951], [8.963, 3.557, 4.585], [9.094, 7.684, 8.748], [5.839, 0.185, 3.638], [8.631, 9.405, 4.086], [9.86, 2.538, 7.37], [2.938, 7.811, 7.942], [7.491, 2.079, 9.467], [9.765, 6.562, 3.851], [8.931, 3.251, 1.472], [6.441, 4.497, 0.496], [1.021, 9.208, 9.771], [2.199, 6.728, 3.695], [6.134, 2.942, 5.083], [3.613, 4.349, 4.601], [2.728, 8.301, 1.504], [0.009, 0.833, 5.718], [4.375, 0.488, 1.254]], "Ti": [[3.026, 10.016, 5.493], [9.342, 0.299, 1.02], [0.559, 5.483, 8.374]]}}, "structure_relaxed_by_dft": {"cubic_cell_side_angstrom": 10.403, "positions_angstrom": {"N": [[8.392, 1.875, 0.548], [1.174, 8.128, 0.75], [6.162, 3.181, 9.762], [9.87, 2.523, 5.587], [3.53, 3.598, 0.43]], "O": [[9.291, 10.156, 5.382], [3.36, 0.874, 6.74], [4.31, 7.193, 8.587], [4.08, 1.742, 2.273], [10.366, 8.698, 8.667], [9.461, 6.349, 7.92], [1.923, 6.555, 7.857], [3.126, 5.865, 4.695], [0.678, 5.598, 10.274], [3.11, 8.482, 6.475], [5.201, 4.192, 4.571], [0.796, 7.003, 4.445], [1.888, 5.924, 2.293], [0.103, 3.33, 1.336], [9.113, 7.197, 10.33], [2.795, 8.104, 3.14], [9.434, 5.125, 4.49], [3.151, 3.851, 3.084], [0.163, 1.056, 7.356], [3.061, 3.375, 5.779], [5.668, 4.059, 1.902], [5.944, 5.954, 10.357], [8.21, 9.575, 0.297], [9.325, 10.091, 2.778], [6.918, 0.587, 8.998], [5.687, 10.316, 2.033], [3.868, 7.334, 0.805], [9.774, 6.441, 2.235], [8.498, 2.579, 8.255], [5.799, 8.69, 10.072], [3.74, 2.914, 8.305], [4.455, 10.214, 4.401], [5.46, 2.398, 6.426], [8.684, 3.014, 3.08], [0.421, 3.762, 7.894], [6.219, 1.754, 3.996], [7.04, 9.675, 4.144], [1.393, 0.318, 5.006], [2.444, 9.034, 8.955], [4.487, 1.112, 10.184], [0.496, 0.197, 10.4], [8.02, 4.485, 0.884], [7.747, 8.453, 8.395], [7.54, 3.631, 5.369], [3.161, 9.832, 1.263], [8.767, 7.806, 4.21]], "Sc": [[1.736, 4.32, 1.189]], "Si": [[5.008, 7.26, 10.057], [4.462, 2.703, 9.729], [0.022, 6.85, 0.82], [3.886, 2.391, 6.806], [7.103, 9.463, 9.516], [4.218, 3.321, 1.945], [8.949, 3.569, 4.579], [9.113, 7.692, 8.785], [5.838, 0.207, 3.645], [8.629, 9.424, 4.097], [9.865, 2.547, 7.362], [2.951, 7.834, 7.951], [7.494, 2.064, 9.468], [9.748, 6.579, 3.854], [8.912, 3.232, 1.475], [6.433, 4.484, 0.493], [1.044, 9.209, 9.774], [2.176, 6.693, 3.673], [6.134, 2.959, 5.069], [3.605, 4.336, 4.587], [2.741, 8.284, 1.502], [0.03, 0.854, 5.71], [4.362, 0.493, 1.272]], "Ti": [[3.036, 10.035, 5.505], [9.354, 0.289, 1.034], [0.574, 5.492, 8.38]]}}, "run_times": ["a learned potential's quench at 7 K/ps in LAMMPS, 4 melts to a run, 4 runs (400 atoms): 3,967 to 5,258 s each on 4 vCPUs (AMD EPYC).", "a learned potential's quench of 6 small cells in LAMMPS (78 atoms): 327 s on 4 vCPUs (AMD EPYC).", "r²SCAN relaxation, 6 runs (78 to 83 atoms): 53 to 210 s each on 16 vCPUs (AMD EPYC, Intel Xeon).", "r²SCAN single point, 6 runs (78 to 83 atoms): 10 to 21 s each on 16 vCPUs (AMD EPYC, Intel Xeon).", "HSE06 single point, 6 runs (78 to 83 atoms): 20 to 40 s each on 16 vCPUs (AMD EPYC, Intel Xeon)."]}